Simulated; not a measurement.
{"material": "P4/mmm TaRu(101) on R-3m KPrS₂(10-14)", "family": "metals on semiconductors and insulators", "design": {"substrate": "KPrS2", "film": "TaRu", "fit": 1}, "method": "One abrupt interface between two stoichiometric slabs in vacuum, at 0 K, with the film strained to the substrate. Indices are on the axes of each space group's standard setting. Each crystal was relaxed beforehand in r²SCAN+rVV10 in VASP. The learned potential PET-MAD ranked its faces and endings, and with D3 chose the arrangement, and but for magnetic metals and some other magnets set the film's thinning and inner displacements and each slab's far face, which DFT holds as they are. r²SCAN+rVV10 in our DFT code (PAW, 480 eV, dipole correction) relaxed up to 6 Å on each side of the interface, and the same atoms of each slab alone, for up to three pairs of endings. The values are those of the pair with the highest work of separation less the cost of its two cuts, which is the potential's less what the bare slabs gain in DFT. Band edges are those of the unstrained bulk crystals in HSE06, plus any spin–orbit shift from r²SCAN in VASP, lined up by the atoms' potentials in each slab's middle, and followed to the interface along any field there.", "check_against_measurements": {"summary": "The barriers were compared with published measurements on 249 pairs, whatever face was measured and with a pair's two barriers related by its measured gap, and were 0.45 eV off for electrons and 0.53 for holes (root mean square), with the largest misses on wide gaps. Their differences between two substrates under one metal beat predicting none, though for electrons only narrowly without the gaps of over 5 eV, but those between two metals on one substrate didn't: they were 0.44 eV off against 0.38, though 70% of those measured at 0.2 eV or more had the right sign. The works were compared with those of 62 pairs, mostly from liquid drops on ceramics or glass and then raised by 28% (the median by which the solid metals' calculated surface energies exceed their liquids' measured surface tensions), and were 0.76 J/m² too high on average, most of all on nitrides, SiC and diamond, and their differences were worse than predicting none (1.04 against 0.54 J/m²). The dipole is unchecked. Where two metals' barriers were calculated to differ by 0.65 eV or more, the measured difference was typically a third of that, so a ranking of metals is the calculation's, and may not hold in real contacts. The 25 electron barriers that were calculated at 0.6 eV or less, with 1.5 eV or more for holes, were 0.5 eV too low on average. About a fifth of the library was added after this comparison: most of its magnets, ordered alloys and semimetals, every crystal of over 24 atoms, and those with Pr, Nd or a noble gas. Eleven electron barriers with those metals, seven of them Cr's, were then 0.77 eV off, or 0.43 without Cr on BN, which was 2.2 eV too low. Three more were stopped unfinished.", "properties": {"electron barrier": {"bar": "missed, with an error in a change of substrate of 0.63 eV, against a bar of 0.40 and 1.31 for predicting no change", "least_change_taken_as_resolved": "0.65 eV"}, "hole barrier": {"bar": "missed, with an error in a change of substrate of 0.80 eV, against a bar of 0.40 and 1.71 for predicting no change", "least_change_taken_as_resolved": "0.8 eV"}}, "failed": {"a barrier's change between two metals on one substrate": "an error of 0.44 eV, against a bar of 0.40 and 0.38 for predicting no change", "work of separation": "an error in a change of 1.04 J/m², against a bar of 0.45 and 0.54 for predicting no change"}}, "known_limit": "Against measurements of liquid metals on crystals with a gap, this method's works of separation did worse than predicting no change. They are those of ideal, clean faces, and can be many times the measured ones, above all on diamond, SiC and nitrides.", "warnings": ["The 4f electrons of Pr are held in the core, as for a trivalent atom, by pslibrary's PAW files with an added f projector that was set by agreement with VASP.", "In real KPrS₂, 4f levels can lie inside this gap, which may then be narrower, and neither code has them.", "Nothing tests how far the two crystals would react in time, or whether this interface could be grown. Other faces, endings or oxygen contents can give very different values."], "caution": "Some of these results are doubtful; see the notes after them.", "substrate": {"formula": "KPrS2", "space_group": "R-3m", "lattice_lengths_A": [4.207, 4.207, 21.896], "face": "(10-14)", "cells_in_the_ending": 1, "outer_planes_before_relaxing": "KPrS, S at 0.3 Å", "on_the_relaxed_bare_face": "each element's outermost atom lies at a depth of 0.0 Å for S, 0.0 Å for K and 0.3 Å for Pr", "hse06_gap_eV": 3.08, "r2scan_rvv10_gap_without_spin_orbit_coupling_eV": 2.54, "spin_orbit_coupling_included": true, "bare_ionisation_energy_eV": 5.39, "bare_electron_affinity_eV": 2.32}, "film": {"formula": "TaRu", "space_group": "P4/mmm", "lattice_lengths_A": [3.042, 3.042, 3.378], "face": "(101)", "cells_in_the_ending": 1, "outer_planes_before_relaxing": "TaRu, TaRu at 2.3 Å", "on_the_relaxed_bare_face": "each element's outermost atom lies at a depth of 0.0 Å for Ta and 0.2 Å for Ru", "note": "The lattice lengths are the unstrained crystal's, and the bare levels the strained film's.", "bare_work_function_eV": 4.69}, "fit": "8 cells of TaRu(101) on 3 of KPrS₂(10-14), with [2-1-2] along [3-2-1-1], in 110.7 Å² and 168 atoms; the film is strained by +2.1% and −2.0% in the plane and +0.2% along its normal", "values": {"electron_barrier_eV": 0.19, "hole_barrier_eV": 2.88, "work_of_separation_J_per_m2": 1.32, "shortest_distance_across_A": 2.4, "interface_dipole_eV": 2.18}, "standard_errors": {"electron_barrier_eV": 0.2, "hole_barrier_eV": 0.2, "interface_dipole_eV": 0.2}, "definitions": {"electron_barrier_eV": "The substrate's conduction edge less the Fermi level.", "hole_barrier_eV": "The Fermi level less the substrate's valence edge.", "work_of_separation_J_per_m2": "The energy to part the interface into two relaxed slabs, with the film still strained.", "shortest_distance_across_A": "The shortest distance between an atom of the substrate and one of the film.", "interface_dipole_eV": "How far joining raises the film's levels against the substrate's, from where a common vacuum level puts them.", "standard_errors": "Rough allowances for tied endings, a field in a slab, charge in r²SCAN's bands or a semimetal's gap on the k-mesh. They aren't statistical, and leave out the method's own error."}, "search": ["the learned potential PET-MAD, with D3's dispersion, relaxed 32 placings, and has a work of separation of 1.56 J/m² for this one", "KPrS₂ ends, before relaxing and in one cell of its face, in KPrS, S at 0.3 Å", "TaRu ends, before relaxing and in one cell of its face, in TaRu, TaRu at 2.3 Å", "the potential has no spin, and was given La in place of Pr"], "other_endings": [], "bonding": "shortest distance across 2.40 Å (Ru–S, the film's atom first); contacts within 1.17 times their covalent radii and 0.7 Å of both atoms' shortest: Ru–S 3.6 per nm² at 2.40–2.60 Å, Ta–S 7.2 per nm² at 2.54–2.76 Å, Ru–Pr 1.8 per nm² at 2.85–2.88 Å, Ta–Pr 1.8 per nm² at 3.04–3.24 Å, Ta–K 0.9 per nm² at 3.18 Å, Ru–K 1.8 per nm² at 3.19–3.26 Å", "structure": {"cell_A": [[4.207, 8.768, 0.0], [-8.415, 8.768, 0.0], [0.0, 0.0, 43.2]], "symbols": "S K Pr S S K Pr S S K Pr S S K Pr S S K Pr S S K Pr S S K Pr S S K Pr S S K Pr S S K Pr S S K Pr S S K Pr S S K Pr S S K Pr S S K Pr S S K Pr S S K Pr S S K Pr S Ta Ru Ta Ru Ta Ru Ta Ru Ta Ru Ta Ru Ta Ru Ta Ru Ta Ru Ta Ru Ta Ru Ta Ru Ta Ru Ta Ru Ta Ru Ta Ru Ta Ru Ta Ru Ta Ru Ta Ru Ta Ru Ta Ru Ta Ru Ta Ru Ta Ru Ta Ru Ta Ru Ta Ru Ta Ru Ta Ru Ta Ru Ta Ru Ta Ru Ta Ru Ta Ru Ta Ru Ta Ru Ta Ru Ta Ru Ta Ru Ta Ru Ta Ru Ta Ru Ta Ru Ta Ru Ta Ru Ta Ru Ta Ru", "substrate_atoms": 72, "positions_from_the_learned_potential_A": [[0.0, 9.79, 6.91], [-6.31, 7.36, 6.98], [-2.1, 11.63, 7.16], [-4.21, 13.65, 7.21], [-2.1, 11.8, 9.97], [-0.0, 9.4, 10.08], [-4.21, 5.05, 10.07], [-6.32, 7.01, 10.23], [-4.21, 5.13, 13.0], [-2.1, 11.48, 13.15], [-6.31, 7.09, 13.15], [-4.21, 9.06, 13.3], [-6.31, 7.15, 16.03], [-4.21, 4.73, 16.18], [-0.0, 9.11, 16.18], [-2.1, 11.07, 16.34], [0.11, 9.19, 19.1], [-6.39, 6.82, 19.28], [-2.07, 11.12, 19.21], [-4.15, 13.05, 19.48], [-1.86, 10.81, 22.11], [-4.16, 8.96, 22.01], [-4.08, 12.79, 22.42], [-6.34, 7.16, 22.98], [-4.21, 9.79, 6.91], [2.11, 7.36, 6.98], [-6.31, 11.63, 7.16], [-0.0, 4.88, 7.21], [-6.31, 11.8, 9.97], [-4.21, 9.4, 10.08], [-4.21, 13.82, 10.07], [2.1, 7.01, 10.23], [-4.21, 13.9, 13.0], [-6.31, 11.48, 13.15], [2.1, 7.09, 13.15], [0.0, 0.29, 13.3], [2.1, 7.15, 16.03], [-4.21, 13.5, 16.18], [-4.21, 9.11, 16.18], [-6.31, 11.07, 16.34], [-4.24, 9.19, 19.06], [2.21, 6.71, 19.13], [-6.33, 11.18, 19.27], [-0.03, 4.42, 19.49], [-6.45, 11.04, 22.38], [3.75, 9.0, 22.13], [0.24, 4.64, 22.46], [2.56, 6.24, 22.19], [0.0, 1.02, 6.91], [-2.1, 7.36, 6.98], [-2.1, 2.86, 7.16], [-4.21, 4.88, 7.21], [-2.1, 3.03, 9.97], [-0.0, 0.63, 10.08], [-0.0, 5.05, 10.07], [-2.11, 7.01, 10.23], [-0.0, 5.13, 13.0], [-2.1, 2.71, 13.15], [-2.1, 7.09, 13.15], [0.0, 9.06, 13.3], [-2.1, 7.15, 16.03], [-0.0, 4.73, 16.18], [-0.0, 0.35, 16.18], [-2.1, 2.31, 16.34], [-0.06, 0.49, 19.11], [-2.15, 6.8, 19.2], [-2.11, 2.5, 19.15], [-4.22, 4.41, 19.45], [-2.07, 2.96, 22.95], [0.03, 8.43, 22.01], [-0.28, 13.17, 22.4], [-2.56, 6.59, 22.92], [-1.28, 1.5, 36.29], [0.3, 9.73, 36.07], [1.35, 8.62, 34.03], [-2.34, 2.6, 34.02], [-1.33, 1.45, 31.75], [0.25, 9.67, 31.75], [1.17, 8.45, 29.4], [-2.4, 2.55, 29.65], [2.28, 9.94, 27.33], [-0.41, 9.3, 27.07], [0.66, 8.22, 25.09], [0.97, 10.77, 24.82], [-3.38, 3.69, 36.29], [-1.8, 11.92, 36.07], [-0.76, 10.81, 34.03], [-4.44, 4.79, 34.02], [-3.43, 3.64, 31.75], [-1.86, 11.86, 31.75], [-0.77, 10.57, 29.37], [-0.55, 13.22, 29.33], [0.44, 12.01, 27.02], [-2.31, 11.54, 27.28], [-1.63, 10.49, 24.66], [-0.96, 13.13, 25.08], [-0.23, 6.98, 36.29], [-2.85, 6.44, 36.07], [-1.81, 5.33, 34.03], [-1.28, 8.08, 34.02], [-0.28, 6.93, 31.75], [-2.91, 6.38, 31.75], [-2.21, 5.24, 29.52], [-1.48, 7.98, 29.61], [-0.9, 6.65, 27.27], [-3.46, 5.97, 27.05], [-2.37, 4.94, 24.84], [-1.96, 7.72, 25.08], [-5.49, 5.88, 36.29], [-3.91, 14.11, 36.07], [-2.86, 13.0, 34.03], [-6.54, 6.98, 34.02], [-5.54, 5.84, 31.75], [-3.96, 14.06, 31.75], [-3.07, 12.83, 29.53], [-2.66, 15.5, 29.45], [-1.79, 14.3, 27.16], [-4.36, 13.9, 27.49], [-3.85, 12.62, 25.38], [-3.12, 15.22, 25.08], [-2.33, 9.17, 36.29], [-4.96, 8.63, 36.07], [-3.91, 7.52, 34.03], [-3.39, 10.27, 34.02], [-2.38, 9.12, 31.75], [-5.01, 8.58, 31.75], [-4.2, 7.31, 29.42], [-3.47, 10.21, 29.66], [-3.06, 8.85, 27.29], [-5.65, 8.1, 26.97], [-4.52, 7.06, 24.77], [-4.11, 9.88, 25.18], [-7.59, 8.07, 36.29], [2.4, 7.53, 36.07], [-4.97, 15.19, 34.03], [-0.23, 0.41, 34.02], [-7.64, 8.03, 31.75], [2.35, 7.48, 31.75], [3.03, 6.37, 29.54], [3.87, 9.11, 29.63], [-4.06, 16.56, 27.24], [1.74, 7.05, 27.14], [2.72, 6.13, 24.68], [3.25, 8.74, 25.2], [-4.43, 11.36, 36.29], [-7.06, 10.82, 36.07], [-6.02, 9.71, 34.03], [-5.49, 12.46, 34.02], [-4.49, 11.32, 31.75], [-7.12, 10.77, 31.75], [-6.06, 9.44, 29.38], [-5.63, 12.4, 29.65], [-5.07, 11.0, 27.35], [-7.64, 10.36, 27.08], [-6.66, 9.24, 24.72], [-6.38, 11.85, 24.82], [1.88, 4.79, 36.29], [-0.75, 4.25, 36.07], [0.29, 3.14, 34.03], [0.82, 5.89, 34.02], [1.82, 4.74, 31.75], [-0.81, 4.19, 31.75], [0.26, 2.93, 29.4], [0.46, 5.59, 29.41], [1.55, 4.38, 27.02], [-1.15, 3.96, 27.39], [-0.63, 2.68, 25.12], [0.15, 5.51, 25.16]], "relaxed_positions_A": [[0.0, 9.79, 6.91], [-6.31, 7.36, 6.98], [-2.1, 11.63, 7.16], [-4.21, 13.65, 7.21], [-2.1, 11.8, 9.97], [-0.0, 9.4, 10.08], [-4.21, 5.05, 10.07], [-6.32, 7.01, 10.23], [-4.21, 5.13, 13.0], [-2.1, 11.48, 13.15], [-6.31, 7.09, 13.15], [-4.21, 9.06, 13.3], [-6.31, 7.15, 16.03], [-4.21, 4.73, 16.18], [0.0, 9.11, 16.18], [-2.1, 11.07, 16.34], [0.1, 9.18, 19.03], [-6.37, 6.8, 19.3], [-2.07, 11.12, 19.22], [-4.13, 13.06, 19.42], [-1.91, 10.81, 22.06], [-4.2, 8.91, 21.99], [-4.06, 12.88, 22.36], [-6.33, 7.04, 23.05], [-4.21, 9.79, 6.91], [2.11, 7.36, 6.98], [-6.31, 11.63, 7.16], [-0.0, 4.88, 7.21], [-6.31, 11.8, 9.97], [-4.21, 9.4, 10.08], [-4.21, 13.82, 10.07], [2.1, 7.01, 10.23], [-4.21, 13.9, 13.0], [-6.31, 11.48, 13.15], [2.1, 7.09, 13.15], [0.0, 0.29, 13.3], [2.1, 7.15, 16.03], [-4.21, 13.5, 16.18], [-4.21, 9.11, 16.18], [-6.31, 11.07, 16.34], [-4.23, 9.18, 19.02], [2.2, 6.7, 19.14], [-6.3, 11.21, 19.28], [-0.03, 4.4, 19.42], [-6.34, 11.14, 22.16], [3.91, 9.0, 22.06], [0.32, 4.57, 22.4], [2.55, 6.29, 22.18], [0.0, 1.02, 6.91], [-2.1, 7.36, 6.98], [-2.1, 2.86, 7.16], [-4.21, 4.88, 7.21], [-2.1, 3.03, 9.97], [-0.0, 0.63, 10.08], [-0.0, 5.05, 10.07], [-2.11, 7.01, 10.23], [0.0, 5.13, 13.0], [-2.1, 2.71, 13.15], [-2.1, 7.09, 13.15], [0.0, 9.06, 13.3], [-2.1, 7.15, 16.03], [0.0, 4.73, 16.18], [0.0, 0.35, 16.18], [-2.1, 2.31, 16.34], [-0.05, 0.49, 19.05], [-2.14, 6.77, 19.24], [-2.1, 2.49, 19.1], [-4.22, 4.37, 19.4], [-2.05, 2.89, 22.94], [0.08, 8.48, 21.94], [-0.22, 13.09, 22.35], [-2.56, 6.53, 22.99], [-1.4, 1.42, 36.26], [0.18, 9.65, 36.05], [1.23, 8.54, 34.01], [-2.45, 2.53, 34.0], [-1.45, 1.38, 31.73], [0.13, 9.6, 31.73], [1.08, 8.36, 29.4], [-2.49, 2.48, 29.62], [2.25, 9.85, 27.32], [-0.41, 9.26, 27.06], [0.67, 8.15, 25.05], [0.97, 10.71, 24.83], [-3.5, 3.62, 36.26], [-1.92, 11.84, 36.05], [-0.88, 10.74, 34.01], [-4.56, 4.72, 34.0], [-3.55, 3.57, 31.73], [-1.97, 11.79, 31.73], [-0.87, 10.48, 29.37], [-0.64, 13.17, 29.37], [0.38, 11.94, 27.06], [-2.33, 11.47, 27.27], [-1.6, 10.41, 24.66], [-0.99, 13.06, 25.1], [-0.34, 6.9, 36.26], [-2.97, 6.36, 36.05], [-1.93, 5.26, 34.01], [-1.4, 8.01, 34.0], [-0.4, 6.86, 31.73], [-3.03, 6.31, 31.73], [-2.28, 5.16, 29.47], [-1.58, 7.9, 29.59], [-0.91, 6.58, 27.23], [-3.47, 5.92, 27.08], [-2.42, 4.8, 24.86], [-1.86, 7.7, 25.05], [-5.6, 5.81, 36.26], [-4.02, 14.04, 36.05], [-2.98, 12.93, 34.01], [-6.66, 6.91, 34.0], [-5.66, 5.76, 31.73], [-4.08, 13.98, 31.73], [-3.17, 12.77, 29.49], [-2.72, 15.46, 29.49], [-1.8, 14.24, 27.18], [-4.42, 13.8, 27.42], [-3.83, 12.49, 25.36], [-3.13, 15.07, 25.09], [-2.45, 9.1, 36.26], [-5.08, 8.56, 36.05], [-4.03, 7.45, 34.01], [-3.5, 10.2, 34.0], [-2.5, 9.05, 31.73], [-5.13, 8.5, 31.73], [-4.25, 7.27, 29.41], [-3.57, 10.14, 29.64], [-3.08, 8.78, 27.26], [-5.67, 8.04, 27.01], [-4.46, 6.91, 24.77], [-4.07, 9.76, 25.13], [-7.71, 8.0, 36.26], [2.29, 7.46, 36.05], [-5.08, 15.12, 34.01], [-0.35, 0.33, 34.0], [-7.76, 7.95, 31.73], [2.23, 7.41, 31.73], [2.93, 6.3, 29.49], [3.77, 9.03, 29.62], [-4.09, 16.46, 27.25], [1.71, 6.96, 27.12], [2.74, 6.07, 24.71], [3.27, 8.65, 25.17], [-4.55, 11.29, 36.26], [-7.18, 10.75, 36.05], [-6.13, 9.64, 34.01], [-5.61, 12.39, 34.0], [-4.6, 11.24, 31.73], [-7.23, 10.69, 31.73], [-6.16, 9.41, 29.34], [-5.73, 12.3, 29.61], [-5.09, 10.9, 27.31], [-7.67, 10.28, 27.06], [-6.64, 9.12, 24.83], [-6.38, 11.7, 24.7], [1.76, 4.71, 36.26], [-0.87, 4.17, 36.05], [0.18, 3.06, 34.01], [0.7, 5.81, 34.0], [1.71, 4.67, 31.73], [-0.92, 4.12, 31.73], [0.14, 2.86, 29.38], [0.36, 5.5, 29.38], [1.49, 4.28, 27.01], [-1.2, 3.86, 27.31], [-0.56, 2.61, 25.06], [0.18, 5.43, 25.15]], "largest_force_eV_per_A": 0.051}, "notes_on_the_results": {"warnings": ["The Fermi level has reached r²SCAN's own conduction band, whose carriers hold it back, so the barriers are less sure. The edges are read just behind the relaxed atoms."]}, "run_times": ["structure search with the learned potential PET-MAD and D3 (168 atoms): 250 s on 16 vCPUs (AMD EPYC).", "r²SCAN+rVV10 potentials and edges of a bulk crystal in our DFT code (4 atoms): 5 s on 16 vCPUs (AMD EPYC).", "HSE06 band edges of a bulk crystal in our DFT code (4 atoms): 12 s on 16 vCPUs (AMD EPYC).", "r²SCAN+rVV10 relaxation of a slab in our DFT code, 3 runs (72 to 168 atoms): 67 to 895 s each on 16 vCPUs (AMD EPYC).", "r²SCAN+rVV10 single point of a slab in our DFT code (168 atoms): 333 s on 60 vCPUs (Intel Xeon).", "r²SCAN+rVV10 single point of a slab in our DFT code, 2 runs (72 to 96 atoms): 104 to 217 s each on 16 vCPUs (AMD EPYC, Intel Xeon)."]}